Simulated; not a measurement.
{"series": "Adsorption of HfCl4 on bare TiO₂ and SrTiO₃, beyond DFT", "what_changes": "the form and face", "about": "These values are gathered from the members' own records, and the series may have further members that aren't given here. A pair of members is compared in the methods that have both. The methods disagree on it if two put it in opposite orders, each by more than any stated margin, and it's otherwise too close to tell if one is within that margin. Signs are counted likewise. A percentage is null where the mean size is within the margin. Agreement between methods doesn't show that they're right.", "quantities": [{"quantity": "adsorption energy, in eV", "methods_and_checks": ["Plane-wave PAW DFT, with one adsorbate in a periodic slab's cell. A learned potential proposed the poses, r²SCAN+rVV10 relaxed the best, and the other functionals took its lowest structure, which they relaxed again on metals and left as it was elsewhere, so another form may be lower in them. Each value is for the lowest structure found in which the adsorbate stays whole, counted from the clean slab and the free adsorbate, and is negative for binding. A member that reacted in every start, or in effect in its lowest structure, is missing. Reactions weren't searched for and no barrier was calculated, so a member with no remark on a lower product may be only metastable too. Members can also differ in their cell, as each one's coverage shows, and unlike surfaces in their slab's thickness and in how fully they're ended. The methods beyond DFT are single points on r²SCAN+rVV10's structures. The RPA takes the whole slab and PBEsol's orbitals, and rSE adds renormalised single excitations. A CCSD(T)-corrected value is RPA+rSE's on the slab, or failing that r²SCAN+rVV10's, plus CCSD(T)'s difference from it on a capped cluster."], "members": [{"member": "bare rutile TiO₂(110)", "note": "0.9 per nm²; Hf bonded to the surface's O at 2.07 Å; the search also met a lower product of a reaction, at -3.15 eV in r²SCAN+rVV10; in r²SCAN+rVV10 its class is unchecked against measurements; in RPA+rSE its class is unchecked against measurements", "RPA+rSE": -2.88, "RPA": -1.95, "r²SCAN+rVV10": -2.22, "rev-vdW-DF2": -1.8, "RPBE-D3": -1.48, "HSE06-D3": -2.52, "ωB97M-V": -2.36}, {"member": "bare anatase TiO₂(101)", "note": "0.9 per nm²; Hf bonded to the surface's O at 2.07 Å; in r²SCAN+rVV10 its class is unchecked against measurements; in RPA+rSE its class is unchecked against measurements", "RPA+rSE": -3.2, "RPA": -2.3, "r²SCAN+rVV10": -2.64, "rev-vdW-DF2": -2.09, "RPBE-D3": -1.55, "HSE06-D3": -2.9, "ωB97M-V": -2.72}], "agreement": {"margin": 0.05, "all methods": {"on_each_member's_sign": {"agree": 2, "disagree": 0}, "on_each_pair's_order": {"agree": 1, "disagree": 0}}, "RPA against RPA+rSE": {"on_each_member's_sign": {"agree": 2, "disagree": 0}, "on_each_pair's_order": {"agree": 1, "disagree": 0}, "mean_difference": 0.915, "mean_absolute_difference_as_percent_of_the_mean_size": 30.1, "mean_absolute_difference_in_changes_between_members_as_percent_of_their_mean_size": 9.4}, "r²SCAN+rVV10 against RPA+rSE": {"on_each_member's_sign": {"agree": 2, "disagree": 0}, "on_each_pair's_order": {"agree": 1, "disagree": 0}, "mean_difference": 0.61, "mean_absolute_difference_as_percent_of_the_mean_size": 20.1, "mean_absolute_difference_in_changes_between_members_as_percent_of_their_mean_size": 31.2}, "rev-vdW-DF2 against RPA+rSE": {"on_each_member's_sign": {"agree": 2, "disagree": 0}, "on_each_pair's_order": {"agree": 1, "disagree": 0}, "mean_difference": 1.1, "mean_absolute_difference_as_percent_of_the_mean_size": 36.0, "mean_absolute_difference_in_changes_between_members_as_percent_of_their_mean_size": 9.4}, "RPBE-D3 against RPA+rSE": {"on_each_member's_sign": {"agree": 2, "disagree": 0}, "on_each_pair's_order": {"agree": 1, "disagree": 0}, "mean_difference": 1.52, "mean_absolute_difference_as_percent_of_the_mean_size": 50.2, "mean_absolute_difference_in_changes_between_members_as_percent_of_their_mean_size": 78.1}, "HSE06-D3 against RPA+rSE": {"on_each_member's_sign": {"agree": 2, "disagree": 0}, "on_each_pair's_order": {"agree": 1, "disagree": 0}, "mean_difference": 0.33, "mean_absolute_difference_as_percent_of_the_mean_size": 10.9, "mean_absolute_difference_in_changes_between_members_as_percent_of_their_mean_size": 18.7}, "ωB97M-V against RPA+rSE": {"on_each_member's_sign": {"agree": 2, "disagree": 0}, "on_each_pair's_order": {"agree": 1, "disagree": 0}, "mean_difference": 0.5, "mean_absolute_difference_as_percent_of_the_mean_size": 16.4, "mean_absolute_difference_in_changes_between_members_as_percent_of_their_mean_size": 12.5}}}]}